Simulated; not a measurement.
{"formula": "RaOs2F12", "space_group": "P-1", "property": "magnetic ground state among collinear orders", "method": {"name": "r²SCAN+rVV10", "program": "dft", "known_error": "On insulators without a U in our tests, it told rightly whether a magnet has a net moment or is an antiferromagnet in 124 of 135, missed measured ordered moments by 0.4 μB on average, and gave an order to 9 of 22 that really have none."}, "notes": ["The moments are spins alone, and a site's is that within a sphere whose radius is about 0.4 of its atom's shortest bond. That holds only a third to three quarters of a 4d or 5d ion's spin.", "A label such as F1 counts that element's sites, in the structure's order.", "The values with spin–orbit coupling rest on a further run, with no atom moved and the spins started along c. All the others leave it out.", "Nearly all the compounds of Ra from which the hull is built are copies of like elements' compounds, so a missing competing phase is likelier than usual.", "Without a U, the gap in r²SCAN+rVV10 of a compound with moments on an open d shell can be several times too narrow.", "With spin–orbit coupling a gap in r²SCAN+rVV10 is usually too narrow, so it needn't be nearer the real one than the gap without.", "The magnetic orders were compared without spin–orbit coupling, which is strong on Os, and can change which is lowest."], "caution": "Some of these results are doubtful; see the notes after them.", "values": {"magnetic_order": "antiferromagnetic", "kind_of_order_is_decided_in_this_method": true, "net_moment_μB_per_formula_unit": 0.0, "site_moments_μB": {"Os": [1.33, -1.33], "F1": [0.12, -0.12], "F5": [0.18, -0.18], "F3": [0.07, -0.07], "F2": [0.16, -0.16], "F6": [0.07, -0.07], "F4": [0.11, -0.11]}, "with_spin_orbit": {"sizes_of_spin_moments_μB": {"Os": 1.29, "F": {"from": 0.06, "to": 0.18}}}, "without_it_on_the_same_k_points": {"sizes_of_spin_moments_μB": {"Os": 1.33, "F": {"from": 0.07, "to": 0.18}}}, "list_of_orders": [{"order": "the ground state's order (spins opposed in none of the Os–Os pairs at 4.72 Å, all at 4.78 Å, all at 4.93 Å and all at 4.98 Å)", "energy_meV_per_magnetic_atom": -1.7}, {"order": "spins opposed in none of the Os–Os pairs at 4.72 Å, all at 4.78 Å, none at 4.93 Å and all at 4.98 Å", "energy_meV_per_magnetic_atom": -1.5}, {"order": "spins opposed in all of the Os–Os pairs at 4.72 Å, none at 4.78 Å, all at 4.93 Å and half at 4.98 Å", "energy_meV_per_magnetic_atom": -1.3}, {"order": "spins opposed in all of the Os–Os pairs at 4.72 Å, none at 4.78 Å, none at 4.93 Å and half at 4.98 Å", "energy_meV_per_magnetic_atom": -1.2}, {"order": "parallel spins", "energy_meV_per_magnetic_atom": 0}]}, "structure": {"cell": {"a": 4.975, "b": 4.976, "c": 8.872, "alpha": 92.98, "beta": 102.15, "gamma": 96.65}, "sites": [["Ra", "1a", 0, 0, 0], ["Os", "2i", 0.314, 0.394, 0.7205], ["F", "2i", 0.0305, 0.8262, 0.3082], ["F", "2i", 0.1595, 0.675, 0.621], ["F", "2i", 0.2265, 0.5346, 0.9106], ["F", "2i", 0.3338, 0.3918, 0.2245], ["F", "2i", 0.3953, 0.2421, 0.5446], ["F", "2i", 0.464, 0.112, 0.8432]], "relaxed_in": "r²SCAN+rVV10", "starting_structure": "a guess, made by putting other elements into another crystal's structure, with its cell estimated from like compounds, by learned potentials and a fit to DFT's volumes"}, "ground_state": {"method": "r²SCAN+rVV10", "program": "dft", "energy_above_hull_meV_per_atom": 0}, "notes_on_the_results": {"notes": ["By their coarse meshes of k-points, the list's energies can be several meV off.", "The crystal's relaxation moved far from the starting structure.", "The crystal's relaxation began in space group P1 with 15 atoms in the primitive cell, and ended within 0.03 Å of the higher symmetry of space group P-1.", "Spins are parallel out to 4.72 Å, and opposed in all of the Os–Os pairs at 4.78 Å and in all at 4.93 Å. The spins form alternating (−1 1 2) layers, 3.0 Å apart.", "This is the lowest state found from 22 collinear starts. The list's distances and energies, per Os, are from rougher runs with fewer k-points, on the structure relaxed from parallel spins. With the two compared states relaxed and with the full k-points, this state lies 1.7 meV per Os below parallel spins. The list leaves out further states, from −1.2 up.", "The ground state's band edges weren't searched for again with spin–orbit coupling, so its gap with that may be too wide."]}}